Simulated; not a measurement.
{"film": "amorphous Ga–Zn oxide (Ga:Zn = 1:1)", "defect": "an oxygen vacancy", "series": "Oxygen vacancies in amorphous Ga–Zn oxide (Ga:Zn = 1:1), from site to site", "method": "Plane-wave PAW DFT in our DFT code, at the one k-point (¼, ¼, ¼) and at the film's own fixed lattice. r²SCAN found the structures, with the middle of a smooth cutoff at 330 eV in the searches and then at 540 eV. HSE06, DD-PBE0 and HISS are single points at those structures, at 510 eV. DD-PBE0 has 1/ε∞ = 0.306 of exact exchange, by the film's calculated ε∞, and HISS is a double range-separated hybrid. An even number of electrons was relaxed without spin, and then tested for a lower magnetic state in r²SCAN, but in the hybrids only at saddles with a narrow gap. \"HSE06, relaxed\" is no single point, but has each structure converged again in HSE06. At each charge DFT relaxed starting structures about the site, and for a full shell that stayed there a learned potential proposed more. The lowest form at the site was taken, which needn't be the lowest in the cell. Where hops were searched, it then settled, step by step, into any lower minimum that it reaches with its electrons kept, either over less than 0.2 eV or, if that minimum is no hop away, by a way no higher than its lowest hop. Values are for the settled form unless they say otherwise. A vacancy lies at that O site of the perfect film which is left over when all O are matched to those by the least movement, so it can move while trapped electrons stay on some of the same metals. An ionised one often settles at another site, and its main level then includes that move. Annealing, which wasn't done, would let an ionised one find lower sites and the glass close up further about it, and so raise its levels. A hop moves an O or H by over 1.5 Å to another site, or changes what an H is bonded to. It keeps any trapped electrons at every minimum and saddle on its way, and in r²SCAN has a barrier back of at least 0.15 eV. Its barrier is r²SCAN's highest saddle over the start, with no zero-point energy or correction for images. Where it has several, those within 0.1 eV of that one were tested too, and some lower ones, as where its prefactor is large. Its rate adds the waiting time over any of them that lengthens the wait by a quarter or more in some method. An untested one may still be the slowest. A rate is along that one way, and counts no time in any minimum but the start. A hop's end may fall further. A single hop may be undone, so these aren't the activation energies of diffusion. Climbing-image nudged elastic bands (NEBs) ran towards the likeliest neighbouring minima. A saddle was sought at each hump, and any that converged was relaxed down both sides, until saddles, or NEBs with no hump, joined the two ends, or a few rounds had run. The lowest hops found are given, with each sort of end in turn. Rates are from harmonic transition-state theory with quantum modes and no thermal expansion, times Skodje and Truhlar's tunnelling factor for a parabolic barrier. A prefactor is one saddle's rate divided by exp(−barrier/kT), so it includes the zero-point energy, which the barrier leaves out. Every method's rate has r²SCAN's prefactor, in which any other mode within 15 cm⁻¹ of zero counts as 15. The modes are the whole cell's, at the lower cutoff. Structures and charges are r²SCAN's. In, Ga and Zn count as bonded to O within 2.65, 2.35 and 2.5 Å, and to H within 2.45, 2.2 and 2.25. A bond to O is broken or made if it passes that by 0.15 Å on both sides. Coordinates are in Å from the O, the vacant site, the H or the middle of two H.", "film's_making": "The film is modelled by 8 cubic, periodic and stoichiometric cells of 162 atoms, with no surface and no hydrogen of their own. A learned potential cooled each from a melt, at 10 K/ps from 1,900 to 700 K, at no pressure. r²SCAN relaxed the cells to zero pressure, though a cube keeps a shear stress of about 1 GPa, and aged them: it put a vacancy (neutral, and +2) or a proton at each O, or a hydride beside each metal atom, relaxed, undid that and relaxed again, and kept any form that was over 0.04 eV lower with no O–O or metal–metal bond. A wider search can still find lower ones. A sputtered or ALD film isn't made so, and its structure may differ.", "known_errors": "At 34 sites r²SCAN's search was repeated with twice the effort and another seed. Of their 50 lowest barriers, 37 stayed within 0.05 eV. The rest moved by a median of 24%, and three several-fold, mostly as the defect began in another form. At the full cutoff and with opposite finite differences, 12 hops' r²SCAN prefactors moved by 0.08 of a decade (root mean square; 20%), but the harmonic approximation itself wasn't tested. Converged again in cells eight times as large, in r²SCAN at the lower cutoff, 61 barriers moved by 0.10 eV (root mean square; 12% of their mean), and most where the defect rearranges the film widely. Nine more had saddles whose filled level lay over r²SCAN's conduction edge or within 0.3 eV of it, and at least four of those ionised. Even with their electrons kept at the defect, the nine fell by 25% on average (17% in HSE06 at those structures), and two by over 75%. At the same structures, 31 r²SCAN barriers differed in VASP by 0.05 eV (root mean square; 6%). Against the RPA at the same structures, 36 barriers of defects with H were on average 12% lower in r²SCAN, and 7 to 8% in HSE06 and DD-PBE0, while HISS's scattered by 12%. For 24 of bare vacancies, the root mean square difference was 5% in HSE06 and DD-PBE0, 10% in r²SCAN and 14% in HISS. ", "lab_check": "We found no measured barrier or rate that is known to be this defect's, so these values are unchecked. Models of films' anneals and transistors' drift that were built on like calculations have missed their tests against measurements.", "cell": {"atoms": "Ga36 Zn36 O90", "side_Å": 12.69, "film's_density_g/cm³": 5.17}, "site": "cell 7, site 150 (Zn4), an O that was chosen at random, apart from its cell's others", "charges": [{"charge": "+2", "start": {"vacant_O_site_in_the_perfect_film": {"its_metals_(and_how_many_O_each_has)": "Zn at 1.94 Å (4 O), Zn at 1.96 Å (4 O), Zn at 1.98 Å (4 O), Zn at 1.99 Å (4 O)", "Bader_charge_e": -1.27, "electron's_potential_energy_over_the_mean_at_O_eV": -0.08}}, "search": "12 relaxations at neighbouring places, 24 NEBs and 28 saddles", "hops": [{"hop": "the vacancy moves", "saddles_on_the_way": 4, "at_the_highest": "a rearrangement on the way", "film's_change": {"furthest_move": "O by 2.97 Å", "move_over_0.5_Å": "5 O, 5 Zn and 1 Ga", "bonds_broken": "4 Ga–O and 4 Zn–O", "bonds_made": "1 Ga–O and 6 Zn–O"}, "saddle": {"its_unstable_mode_moves_most": "O", "moving_O's_metals": "Ga at 1.85 Å (4 O), Zn at 2.00 Å (5 O), Zn at 2.40 Å (5 O)", "atoms_within_3.5_Å_of_the_moving_O_xyz": "O 0.00 0.00 0.00; Ga 0.92 -0.06 -1.60; Zn 0.40 0.21 1.95; Zn -1.10 2.11 0.30; Zn 0.17 -2.54 -0.30; O 0.65 2.18 1.41; Zn -2.65 -0.76 -0.20; O 1.00 -1.83 -1.87; Ga 2.21 1.75 0.40; O 2.66 0.42 -0.94; O -2.64 1.05 0.77; O -1.71 -2.35 0.71; O 2.42 0.21 1.81; O -2.21 -0.30 -2.06; O -1.21 -0.38 2.87; O 0.63 1.14 -3.02; O -1.45 2.55 -1.54", "imaginary_wavenumber_cm⁻¹": 114}, "end": {"metals_about_the_emptied_site": "Ga2Zn2"}, "end_over_the_start_eV": {"r²SCAN": -0.61, "HSE06": -0.67, "DD-PBE0": -0.69, "HISS": -0.77, "HSE06, relaxed": -0.67}, "barrier_eV": {"r²SCAN": 0.43, "HSE06": 0.43, "DD-PBE0": 0.46, "HISS": 0.51, "HSE06, relaxed": 0.44}, "barrier's_range_across_methods": {"eV": 0.08, "percent_of_their_mean": 17}, "zero-point_change_eV": -0.02, "other_saddles_that_slow_it": [{"over_r²SCAN's_highest_eV": {"r²SCAN": -0.01, "HSE06": -0.01, "DD-PBE0": -0.02, "HISS": -0.05}, "imaginary_wavenumber_cm⁻¹": 117, "zero-point_change_eV": -0.01, "prefactor_THz": {"100 °C": 0.39, "250 °C": 0.37, "400 °C": 0.36}}], "rates": {"100 °C": {"prefactor_THz": 0.79, "log10_of_the_rate_per_second": {"r²SCAN": 5.6, "HSE06": 5.7, "DD-PBE0": 5.3, "HISS": 4.9, "HSE06, relaxed": 5.7}, "range_in_decades": 0.9}, "250 °C": {"prefactor_THz": 0.7, "log10_of_the_rate_per_second": {"r²SCAN": 7.3, "HSE06": 7.3, "DD-PBE0": 7.0, "HISS": 6.7, "HSE06, relaxed": 7.3}, "range_in_decades": 0.6}, "400 °C": {"prefactor_THz": 0.66, "log10_of_the_rate_per_second": {"r²SCAN": 8.2, "HSE06": 8.2, "DD-PBE0": 8.0, "HISS": 7.8, "HSE06, relaxed": 8.2}, "range_in_decades": 0.5}}, "notes": ["Its rates count the other saddle given too, while the barrier and the prefactor beside them are those of r²SCAN's highest alone. A height over it is from single points at both saddles, as the search left them, with spin tested only at a narrow gap. Relaxed HSE06 takes HSE06's."]}, {"hop": "the vacancy moves", "saddles_on_the_way": 3, "at_the_highest": "a rearrangement on the way", "film's_change": {"furthest_move": "O by 2.89 Å", "move_over_0.5_Å": "4 O, 5 Zn and 1 Ga", "bonds_broken": "2 Ga–O and 4 Zn–O", "bonds_made": "1 Ga–O and 7 Zn–O"}, "saddle": {"its_unstable_mode_moves_most": "O", "moving_O's_metals": "Ga at 1.87 Å (4 O), Zn at 1.89 Å (3 O), Ga at 2.09 Å (5 O)", "atoms_within_3.5_Å_of_the_moving_O_xyz": "O 0.00 0.00 0.00; Ga -0.73 -1.56 0.73; Zn -1.31 1.35 -0.16; Ga 0.82 0.30 -1.90; O 1.36 -1.48 -1.82; Zn 0.99 0.73 2.49; O -0.65 2.09 -1.76; O -2.40 -1.04 1.41; O 2.00 1.63 -1.49; O -0.99 -2.85 -0.56; O 0.25 -2.28 2.16; Zn 2.90 1.30 0.12; Zn 2.67 -1.94 -0.39; O 2.13 1.94 1.74; O -0.65 0.41 3.30; O -2.78 1.83 0.79", "imaginary_wavenumber_cm⁻¹": 66}, "end": {"metals_about_the_emptied_site": "GaZn3"}, "end_over_the_start_eV": {"r²SCAN": 0.31, "HSE06": 0.31, "DD-PBE0": 0.32, "HISS": 0.39, "HSE06, relaxed": 0.31}, "barrier_eV": {"r²SCAN": 0.63, "HSE06": 0.66, "DD-PBE0": 0.71, "HISS": 0.85, "HSE06, relaxed": 0.66}, "barrier's_range_across_methods": {"eV": 0.22, "percent_of_their_mean": 31}, "zero-point_change_eV": -0.03, "rates": {"100 °C": {"prefactor_THz": 8.5, "log10_of_the_rate_per_second": {"r²SCAN": 4.4, "HSE06": 4.0, "DD-PBE0": 3.3, "HISS": 1.5, "HSE06, relaxed": 4.0}, "range_in_decades": 2.9}, "250 °C": {"prefactor_THz": 7.7, "log10_of_the_rate_per_second": {"r²SCAN": 6.8, "HSE06": 6.5, "DD-PBE0": 6.0, "HISS": 4.7, "HSE06, relaxed": 6.5}, "range_in_decades": 2.1}, "400 °C": {"prefactor_THz": 7.4, "log10_of_the_rate_per_second": {"r²SCAN": 8.1, "HSE06": 7.9, "DD-PBE0": 7.5, "HISS": 6.5, "HSE06, relaxed": 7.9}, "range_in_decades": 1.6}}}, {"hop": "the vacancy moves", "saddles_on_the_way": 3, "at_the_highest": "a rearrangement on the way", "film's_change": {"furthest_move": "O by 1.75 Å", "move_over_0.5_Å": "3 O, 4 Zn and 2 Ga", "bonds_broken": "2 Ga–O and 7 Zn–O", "bonds_made": "3 Ga–O and 7 Zn–O"}, "saddle": {"its_unstable_mode_moves_most": "O", "moving_O's_metals": "Ga at 1.83 Å (4 O), Zn at 1.86 Å (4 O)", "atoms_within_3.5_Å_of_the_moving_O_xyz": "O 0.00 0.00 0.00; Ga -1.76 0.49 -0.04; Zn 1.37 -1.23 -0.27; Zn 0.01 -0.20 -2.62; Zn 0.21 2.76 -0.32; O -1.54 2.30 0.29; O -2.05 0.30 -1.88; Zn -0.16 -1.54 2.42; O 1.06 -1.91 -2.19; O -0.06 0.23 3.24; O -3.34 0.05 0.83", "imaginary_wavenumber_cm⁻¹": 144}, "end": {"metals_about_the_emptied_site": "Ga2Zn2"}, "end_over_the_start_eV": {"r²SCAN": -0.6, "HSE06": -0.6, "DD-PBE0": -0.57, "HISS": -0.52, "HSE06, relaxed": -0.6}, "barrier_eV": {"r²SCAN": 0.65, "HSE06": 0.64, "DD-PBE0": 0.69, "HISS": 0.8, "HSE06, relaxed": 0.64}, "barrier's_range_across_methods": {"eV": 0.16, "percent_of_their_mean": 24}, "zero-point_change_eV": -0.04, "rates": {"100 °C": {"prefactor_THz": 3.2, "log10_of_the_rate_per_second": {"r²SCAN": 3.8, "HSE06": 3.9, "DD-PBE0": 3.2, "HISS": 1.7, "HSE06, relaxed": 3.9}, "range_in_decades": 2.2}, "250 °C": {"prefactor_THz": 2.7, "log10_of_the_rate_per_second": {"r²SCAN": 6.2, "HSE06": 6.3, "DD-PBE0": 5.8, "HISS": 4.7, "HSE06, relaxed": 6.3}, "range_in_decades": 1.6}, "400 °C": {"prefactor_THz": 2.5, "log10_of_the_rate_per_second": {"r²SCAN": 7.6, "HSE06": 7.6, "DD-PBE0": 7.2, "HISS": 6.4, "HSE06, relaxed": 7.6}, "range_in_decades": 1.2}}}]}, {"charge": "0", "start": {"vacant_O_site_in_the_perfect_film": {"its_metals_(and_how_many_O_each_has)": "Zn at 1.94 Å (4 O), Zn at 1.96 Å (4 O), Zn at 1.98 Å (4 O), Zn at 1.99 Å (4 O)", "Bader_charge_e": -1.27, "electron's_potential_energy_over_the_mean_at_O_eV": -0.08}, "trapped_electrons": {"of_the_highest_filled_level": "Zn with 2 O has 17% (and gains 0.50 e), Zn with 2 O has 17% (and gains 0.55 e), Zn with 3 O has 9% (and gains 0.20 e)", "closest_of_those_metals": "Zn–Zn at 2.38 Å, against 3.08 in the perfect film"}}, "search": "13 relaxations at neighbouring places, 28 NEBs and 26 saddles", "ionising": "It can give electrons to the conduction band. In r²SCAN the lowest such way found has its top 1.04 eV over the start. That is only an upper bound, and has no rate, since the band lies well over its true edge at this k-point. That way is lower than any hop that was found at this charge, so in r²SCAN it would probably ionise first.", "hops": [{"hop": "the vacancy moves", "saddles_on_the_way": 2, "film's_change": {"furthest_move": "O by 2.50 Å", "move_over_0.5_Å": "3 O, 5 Zn and 1 Ga", "bonds_broken": "2 Ga–O and 4 Zn–O", "bonds_made": "1 Ga–O and 8 Zn–O"}, "saddle": {"its_unstable_mode_moves_most": "O", "moving_O's_metals": "Ga at 1.90 Å (4 O), Zn at 1.95 Å (4 O), Zn at 2.10 Å (4 O), Zn at 2.35 Å (4 O)", "atoms_within_3.5_Å_of_the_moving_O_xyz": "O 0.00 0.00 0.00; Ga -1.83 0.34 0.39; Zn 1.52 -1.22 0.00; Zn 0.28 2.06 -0.26; Zn 0.51 -0.28 -2.28; O -1.48 2.16 0.63; O -2.55 0.19 -1.30; O 1.21 -2.20 -1.83; Zn -0.17 -1.70 2.86; Zn 2.94 1.06 -1.31; O 2.11 2.73 -0.41", "imaginary_wavenumber_cm⁻¹": 135}, "end": {"trapped_electrons": {"of_the_highest_filled_level": "Ga with 3 O has 25% (and gains 0.75 e), Zn with 3 O has 19% (and gains 0.43 e)", "closest_of_those_metals": "Ga–Zn at 2.52 Å, against 3.40 in the perfect film"}, "metals_about_the_emptied_site": "GaZn3"}, "end_over_the_start_eV": {"r²SCAN": 0.24, "HSE06": 0.21, "DD-PBE0": 0.22, "HISS": 0.27, "HSE06, relaxed": 0.21}, "barrier_eV": {"r²SCAN": 1.54, "HSE06": 1.76, "DD-PBE0": 2.0, "HISS": 2.31, "HSE06, relaxed": 1.77}, "barrier's_range_across_methods": {"eV": 0.76, "percent_of_their_mean": 41}, "zero-point_change_eV": -0.1, "rates": {"100 °C": {"prefactor_THz": 990.0, "log10_of_the_rate_per_second": {"DD-PBE0": -12.0}}, "250 °C": {"prefactor_THz": 680.0, "log10_of_the_rate_per_second": {"DD-PBE0": -4.4}}, "400 °C": {"prefactor_THz": 580.0, "log10_of_the_rate_per_second": {"DD-PBE0": -0.2}}}, "notes": ["At the saddle, in r²SCAN, HSE06, HISS and relaxed HSE06, the highest filled level lies over the conduction edge or within 0.3 eV of it, so in a larger cell the band may take its electrons."]}]}], "note_on_the_runs": "A run of rough relaxations has up to four, with the time of all and the steps of the longest.", "run_times": ["rough r²SCAN relaxations of a search, in our DFT code, 7 runs (161 atoms): 228 to 2,915 s each on 4 vCPUs (AMD EPYC, Intel Xeon).", "rough r²SCAN bands, with their saddles and descents, in our DFT code, 52 runs (161 atoms): 161 to 6,963 s each on 4 vCPUs (AMD EPYC, Intel Xeon).", "r²SCAN saddle search and single point, in our DFT code, 4 runs (161 atoms): 210 to 463 s each on 8 vCPUs (AMD EPYC, Intel Xeon).", "single points in HSE06, DD-PBE0, HISS, with the search for lower states, in our DFT code, 8 runs (161 atoms): 39 to 101 s each on one H100.", "HSE06 saddle search and single point, in our DFT code, 4 runs (161 atoms): 27 to 31 s each on one H100.", "r²SCAN relaxation and single point, in our DFT code, 5 runs (161 atoms): 177 to 630 s each on 8 vCPUs (AMD EPYC, Intel Xeon).", "HSE06 relaxation and single point, in our DFT code, 4 runs (161 atoms): 20 to 28 s each on one H100.", "the whole cell's rough r²SCAN force constants, by finite differences, in our DFT code, 7 runs (161 atoms): 149 to 204 s each on one H100.", "single points in r²SCAN, HSE06, DD-PBE0, HISS, with the search for lower states, in our DFT code, 2 runs (161 atoms): 43 to 59 s each on one H100."]}